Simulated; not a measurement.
{"series": "Reactions with BH3 in the gas: exchange of ligands, by its B–H, at a precursor's acac", "what_changes": "the precursor, which may be a fragment of one or the product of its earlier exchanges, and may never have been made", "about": "These values are gathered from the members' own records, and the series may have further members that aren't given here. A pair of members is compared in the methods that have both. The methods disagree on it if two put it in opposite orders, each by more than any stated margin, and it's otherwise too close to tell if one is within that margin. Signs are counted likewise. A percentage is null where the mean size is within the margin. Agreement between methods doesn't show that they're right.", "quantities": [{"quantity": "the reaction's enthalpy at 298 K, in kJ/mol", "methods_and_checks": ["Single points in def2-TZVPD in PySCF, on ωB97X-D3(BJ) structures (or in a few cases ωB97X-V's) that the learned potential OrbMol-v2 proposed, with harmonic thermal terms. Each is one reaction of free molecules in the gas, which was listed by rule, and the pair may react faster in another way. Against measurements on small molecules, ωB97M-V missed three of our five marks. Its reaction enthalpies are off by 7 kJ/mol on average (8%) in 27 cases with no transition metal, which passed, and by 20 (24%) in 14 with one, which missed. Its 16 rates of abstraction are off threefold on average, which passed. Its 12 other rates are off twentyfold, and their changes between like cases by 106%, which missed. The worst are its only two of transition metals: Ti(NMe2)4 with NH3 is ten million times too slow, for no known reason, and Fe(CO)4 with H2, which changes spin, 20,000 times too fast. Its 20 activation energies are off by 7 kJ/mol (42%), which missed. In that order CCSD(T), which lacks that Ti case, is off by 6%, 16%, elevenfold, eightfold and 21%. Four more cases have no calculated rate. Nearly all the rates are of silanes and germanes, and none is of Mo, W, Ru, Rh or Ir, nor of an exchange between centres, a silylation, an addition to an oxo or a transfer of O."], "members": [{"member": "Co(acac)2 + BH3 → CoH(acac) + BH2OC(CH3)(CHC(CH3)(O)) (acac is acetylacetonate, C5H7O2) (Co(acac)2 as a quartet) (CoH(acac) as a quartet)", "ωB97M-V": 12.5, "PW6B95-D3(BJ)": 8.4, "PBE0-D3(BJ)": 5.8, "r²SCAN-D4": 11.4}, {"member": "Co(acac)3 + BH3 → CoH(acac)2 + BH2OC(CH3)(CHC(CH3)(O)) (acac is acetylacetonate, C5H7O2)", "ωB97M-V": -76.4, "PW6B95-D3(BJ)": -87.3, "PBE0-D3(BJ)": -87.9, "r²SCAN-D4": -57.1}, {"member": "Cu(P(CH3)3)(acac) + BH3 → CuH(P(CH3)3) + BH2OC(CH3)(CHC(CH3)(O)) (acac is acetylacetonate, C5H7O2)", "ωB97M-V": -56.9, "PW6B95-D3(BJ)": -61.7, "PBE0-D3(BJ)": -62.3, "r²SCAN-D4": -49.9}, {"member": "Cu(acac)2 + BH3 → CuH(acac) + BH2OC(CH3)(CHC(CH3)(O)) (acac is acetylacetonate, C5H7O2)", "ωB97M-V": -29.8, "PW6B95-D3(BJ)": -31.6, "PBE0-D3(BJ)": -34.3, "r²SCAN-D4": -25.5}, {"member": "Ir(acac)(CO)2 + BH3 → IrH(CO)2 + BH2OC(CH3)(CHC(CH3)(O)) (acac is acetylacetonate, C5H7O2)", "note": "Its own record has doubts.", "ωB97M-V": 8.6, "PW6B95-D3(BJ)": -0.6, "PBE0-D3(BJ)": 1.7, "r²SCAN-D4": 12.9}, {"member": "Ir(acac)(cod) + BH3 → IrH(cod) + BH2OC(CH3)(CHC(CH3)(O)) (acac is acetylacetonate, C5H7O2) (cod is 1,5-cyclooctadiene, C8H12)", "note": "Its own record has doubts.", "ωB97M-V": 19.9, "PW6B95-D3(BJ)": 8.5, "PBE0-D3(BJ)": 8.2, "r²SCAN-D4": 18.0}, {"member": "Ir(acac)3 + BH3 → IrH(acac)2 + BH2OC(CH3)(CHC(CH3)(O)) (acac is acetylacetonate, C5H7O2)", "ωB97M-V": -97.7, "PW6B95-D3(BJ)": -111.8, "PBE0-D3(BJ)": -110.5, "r²SCAN-D4": -93.9}, {"member": "Mo(acac)3 + BH3 → MoH(acac)2 + BH2OC(CH3)(CHC(CH3)(O)) (acac is acetylacetonate, C5H7O2) (Mo(acac)3 as a quartet) (MoH(acac)2 as a quartet)", "ωB97M-V": 18.5, "PW6B95-D3(BJ)": 5.9, "PBE0-D3(BJ)": 3.6, "r²SCAN-D4": 21.9}, {"member": "MoO2(acac)2 + BH3 → MoH(O)2(acac) + BH2OC(CH3)(CHC(CH3)(O)) (acac is acetylacetonate, C5H7O2)", "note": "Its own record has doubts.", "ωB97M-V": -64.3, "PW6B95-D3(BJ)": -66.9, "PBE0-D3(BJ)": -71.3, "r²SCAN-D4": -50.9}, {"member": "Ni(acac)2 + BH3 → NiH(acac) + BH2OC(CH3)(CHC(CH3)(O)) (acac is acetylacetonate, C5H7O2) (Ni(acac)2 as a triplet) (NiH(acac) as a triplet)", "note": "Its own record has doubts.", "ωB97M-V": -7.0, "PW6B95-D3(BJ)": -11.1, "PBE0-D3(BJ)": -12.9, "r²SCAN-D4": -6.0}, {"member": "Pt(acac)2 + BH3 → PtH(acac) + BH2OC(CH3)(CHC(CH3)(O)) (acac is acetylacetonate, C5H7O2)", "note": "Its own record has doubts.", "ωB97M-V": -20.0, "PW6B95-D3(BJ)": -21.1, "PBE0-D3(BJ)": -19.6, "r²SCAN-D4": 0.9}, {"member": "Rh(C2H4)2(acac) + BH3 → RhH(C2H4)2 + BH2OC(CH3)(CHC(CH3)(O)) (acac is acetylacetonate, C5H7O2)", "ωB97M-V": -42.8, "PW6B95-D3(BJ)": -51.1, "PBE0-D3(BJ)": -56.5, "r²SCAN-D4": -41.1}, {"member": "Rh(acac)(cod) + BH3 → RhH(cod) + BH2OC(CH3)(CHC(CH3)(O)) (acac is acetylacetonate, C5H7O2) (cod is 1,5-cyclooctadiene, C8H12)", "note": "Its own record has doubts.", "ωB97M-V": 3.8, "PW6B95-D3(BJ)": -5.3, "PBE0-D3(BJ)": -6.7, "r²SCAN-D4": 8.0}, {"member": "Rh(acac)3 + BH3 → RhH(acac)2 + BH2OC(CH3)(CHC(CH3)(O)) (acac is acetylacetonate, C5H7O2)", "note": "Its own record has doubts.", "ωB97M-V": -112.8, "PW6B95-D3(BJ)": -124.2, "PBE0-D3(BJ)": -123.3, "r²SCAN-D4": -97.7}, {"member": "Ru(acac)2(CO)2 + BH3 → RuH(acac)(CO)2 + BH2OC(CH3)(CHC(CH3)(O)) (acac is acetylacetonate, C5H7O2)", "note": "Its own record has doubts.", "ωB97M-V": -109.1, "PW6B95-D3(BJ)": -125.4, "PBE0-D3(BJ)": -131.1, "r²SCAN-D4": -111.9}, {"member": "Ru(acac)3 + BH3 → RuH(acac)2 + BH2OC(CH3)(CHC(CH3)(O)) (acac is acetylacetonate, C5H7O2)", "note": "Its own record has doubts.", "ωB97M-V": -70.4, "PW6B95-D3(BJ)": -87.0, "PBE0-D3(BJ)": -90.8, "r²SCAN-D4": -66.7}, {"member": "Sc(acac)3 + BH3 → ScH(acac)2 + BH2OC(CH3)(CHC(CH3)(O)) (acac is acetylacetonate, C5H7O2)", "ωB97M-V": 72.0, "PW6B95-D3(BJ)": 65.5, "PBE0-D3(BJ)": 63.7, "r²SCAN-D4": 73.6}], "agreement": {"margin": 4.0, "all methods": {"on_each_member's_sign": {"agree": 13, "disagree": 1, "too_close_to_tell": 3}, "on_each_pair's_order": {"agree": 125, "disagree": 2, "too_close_to_tell": 9}}, "PW6B95-D3(BJ) against ωB97M-V": {"on_each_member's_sign": {"agree": 15, "disagree": 0, "too_close_to_tell": 2}, "on_each_pair's_order": {"agree": 130, "disagree": 0, "too_close_to_tell": 6}, "mean_difference": -8.52, "mean_absolute_difference_as_percent_of_the_mean_size": 17.6, "mean_absolute_difference_in_changes_between_members_as_percent_of_their_mean_size": 9.5}, "PBE0-D3(BJ) against ωB97M-V": {"on_each_member's_sign": {"agree": 14, "disagree": 0, "too_close_to_tell": 3}, "on_each_pair's_order": {"agree": 129, "disagree": 0, "too_close_to_tell": 7}, "mean_difference": -10.1, "mean_absolute_difference_as_percent_of_the_mean_size": 21.0, "mean_absolute_difference_in_changes_between_members_as_percent_of_their_mean_size": 10.5}, "r²SCAN-D4 against ωB97M-V": {"on_each_member's_sign": {"agree": 15, "disagree": 0, "too_close_to_tell": 2}, "on_each_pair's_order": {"agree": 128, "disagree": 2, "too_close_to_tell": 6}, "mean_difference": 5.76, "mean_absolute_difference_as_percent_of_the_mean_size": 13.3, "mean_absolute_difference_in_changes_between_members_as_percent_of_their_mean_size": 12.7}}}, {"quantity": "the enthalpy of the fastest path's highest saddle over the free reactants at 298 K, in kJ/mol", "methods_and_checks": ["Single points in def2-TZVPD in PySCF, on ωB97X-D3(BJ) structures (or in a few cases ωB97X-V's) that the learned potential OrbMol-v2 proposed, with harmonic thermal terms. Each is one reaction of free molecules in the gas, which was listed by rule, and the pair may react faster in another way. Against measurements on small molecules, ωB97M-V missed three of our five marks. Its reaction enthalpies are off by 7 kJ/mol on average (8%) in 27 cases with no transition metal, which passed, and by 20 (24%) in 14 with one, which missed. Its 16 rates of abstraction are off threefold on average, which passed. Its 12 other rates are off twentyfold, and their changes between like cases by 106%, which missed. The worst are its only two of transition metals: Ti(NMe2)4 with NH3 is ten million times too slow, for no known reason, and Fe(CO)4 with H2, which changes spin, 20,000 times too fast. Its 20 activation energies are off by 7 kJ/mol (42%), which missed. In that order CCSD(T), which lacks that Ti case, is off by 6%, 16%, elevenfold, eightfold and 21%. Four more cases have no calculated rate. Nearly all the rates are of silanes and germanes, and none is of Mo, W, Ru, Rh or Ir, nor of an exchange between centres, a silylation, an addition to an oxo or a transfer of O."], "members": [{"member": "Co(acac)2 + BH3 → CoH(acac) + BH2OC(CH3)(CHC(CH3)(O)) (acac is acetylacetonate, C5H7O2) (Co(acac)2 as a quartet) (CoH(acac) as a quartet)", "ωB97M-V": 23.0, "PW6B95-D3(BJ)": 14.2, "PBE0-D3(BJ)": 6.2, "r²SCAN-D4": 6.1}, {"member": "Co(acac)3 + BH3 → CoH(acac)2 + BH2OC(CH3)(CHC(CH3)(O)) (acac is acetylacetonate, C5H7O2)", "ωB97M-V": 14.7, "PW6B95-D3(BJ)": 1.3, "PBE0-D3(BJ)": 4.2, "r²SCAN-D4": 9.5}, {"member": "Cu(P(CH3)3)(acac) + BH3 → CuH(P(CH3)3) + BH2OC(CH3)(CHC(CH3)(O)) (acac is acetylacetonate, C5H7O2)", "ωB97M-V": 8.3, "PW6B95-D3(BJ)": 8.3, "PBE0-D3(BJ)": 12.4, "r²SCAN-D4": 18.5}, {"member": "Ir(acac)(CO)2 + BH3 → IrH(CO)2 + BH2OC(CH3)(CHC(CH3)(O)) (acac is acetylacetonate, C5H7O2)", "note": "Its own record has doubts.", "ωB97M-V": -23.5, "PW6B95-D3(BJ)": -22.5, "PBE0-D3(BJ)": -27.0, "r²SCAN-D4": -24.4}, {"member": "Ir(acac)(cod) + BH3 → IrH(cod) + BH2OC(CH3)(CHC(CH3)(O)) (acac is acetylacetonate, C5H7O2) (cod is 1,5-cyclooctadiene, C8H12)", "note": "Its own record has doubts.", "ωB97M-V": -43.5, "PW6B95-D3(BJ)": -54.3, "PBE0-D3(BJ)": -59.3, "r²SCAN-D4": -63.1}, {"member": "Ir(acac)3 + BH3 → IrH(acac)2 + BH2OC(CH3)(CHC(CH3)(O)) (acac is acetylacetonate, C5H7O2)", "ωB97M-V": 17.7, "PW6B95-D3(BJ)": 11.1, "PBE0-D3(BJ)": 14.9, "r²SCAN-D4": 14.4}, {"member": "Mo(acac)3 + BH3 → MoH(acac)2 + BH2OC(CH3)(CHC(CH3)(O)) (acac is acetylacetonate, C5H7O2) (Mo(acac)3 as a quartet) (MoH(acac)2 as a quartet)", "ωB97M-V": 47.4, "PW6B95-D3(BJ)": 47.5, "PBE0-D3(BJ)": 45.4, "r²SCAN-D4": 54.9}, {"member": "MoO2(acac)2 + BH3 → MoH(O)2(acac) + BH2OC(CH3)(CHC(CH3)(O)) (acac is acetylacetonate, C5H7O2)", "note": "Its own record has doubts.", "ωB97M-V": -13.5, "PW6B95-D3(BJ)": -13.3, "PBE0-D3(BJ)": -9.8, "r²SCAN-D4": 3.1}, {"member": "Ni(acac)2 + BH3 → NiH(acac) + BH2OC(CH3)(CHC(CH3)(O)) (acac is acetylacetonate, C5H7O2) (Ni(acac)2 as a triplet) (NiH(acac) as a triplet)", "note": "Its own record has doubts.", "ωB97M-V": 28.1, "PW6B95-D3(BJ)": 24.8, "PBE0-D3(BJ)": 24.4, "r²SCAN-D4": 22.9}, {"member": "Pt(acac)2 + BH3 → PtH(acac) + BH2OC(CH3)(CHC(CH3)(O)) (acac is acetylacetonate, C5H7O2)", "note": "Its own record has doubts.", "ωB97M-V": 24.2, "PW6B95-D3(BJ)": 21.6, "PBE0-D3(BJ)": 21.8, "r²SCAN-D4": 22.8}, {"member": "Rh(acac)(cod) + BH3 → RhH(cod) + BH2OC(CH3)(CHC(CH3)(O)) (acac is acetylacetonate, C5H7O2) (cod is 1,5-cyclooctadiene, C8H12)", "note": "Its own record has doubts.", "ωB97M-V": -3.0, "PW6B95-D3(BJ)": -12.5, "PBE0-D3(BJ)": -16.1, "r²SCAN-D4": -3.6}, {"member": "Rh(acac)3 + BH3 → RhH(acac)2 + BH2OC(CH3)(CHC(CH3)(O)) (acac is acetylacetonate, C5H7O2)", "note": "Its own record has doubts.", "ωB97M-V": 3.3, "PW6B95-D3(BJ)": -5.7, "PBE0-D3(BJ)": -1.4, "r²SCAN-D4": -1.1}, {"member": "Ru(acac)2(CO)2 + BH3 → RuH(acac)(CO)2 + BH2OC(CH3)(CHC(CH3)(O)) (acac is acetylacetonate, C5H7O2)", "note": "Its own record has doubts.", "ωB97M-V": -19.4, "PW6B95-D3(BJ)": -28.8, "PBE0-D3(BJ)": -26.3, "r²SCAN-D4": -21.9}, {"member": "Ru(acac)3 + BH3 → RuH(acac)2 + BH2OC(CH3)(CHC(CH3)(O)) (acac is acetylacetonate, C5H7O2)", "note": "Its own record has doubts.", "ωB97M-V": -19.3, "PW6B95-D3(BJ)": -29.2, "PBE0-D3(BJ)": -27.0, "r²SCAN-D4": -26.4}, {"member": "Sc(acac)3 + BH3 → ScH(acac)2 + BH2OC(CH3)(CHC(CH3)(O)) (acac is acetylacetonate, C5H7O2)", "ωB97M-V": 93.8, "PW6B95-D3(BJ)": 90.0, "PBE0-D3(BJ)": 88.0, "r²SCAN-D4": 93.5}], "agreement": {"margin": 4.0, "all methods": {"on_each_member's_sign": {"agree": 11, "disagree": 0, "too_close_to_tell": 4}, "on_each_pair's_order": {"agree": 90, "disagree": 8, "too_close_to_tell": 7}}, "PW6B95-D3(BJ) against ωB97M-V": {"on_each_member's_sign": {"agree": 12, "disagree": 0, "too_close_to_tell": 3}, "on_each_pair's_order": {"agree": 95, "disagree": 3, "too_close_to_tell": 7}, "mean_difference": -5.72, "mean_absolute_difference_as_percent_of_the_mean_size": 23.1, "mean_absolute_difference_in_changes_between_members_as_percent_of_their_mean_size": 14.9}, "PBE0-D3(BJ) against ωB97M-V": {"on_each_member's_sign": {"agree": 13, "disagree": 0, "too_close_to_tell": 2}, "on_each_pair's_order": {"agree": 93, "disagree": 4, "too_close_to_tell": 8}, "mean_difference": -5.86, "mean_absolute_difference_as_percent_of_the_mean_size": 27.0, "mean_absolute_difference_in_changes_between_members_as_percent_of_their_mean_size": 19.1}, "r²SCAN-D4 against ωB97M-V": {"on_each_member's_sign": {"agree": 12, "disagree": 0, "too_close_to_tell": 3}, "on_each_pair's_order": {"agree": 90, "disagree": 6, "too_close_to_tell": 9}, "mean_difference": -2.21, "mean_absolute_difference_as_percent_of_the_mean_size": 26.6, "mean_absolute_difference_in_changes_between_members_as_percent_of_their_mean_size": 27.1}}}]}